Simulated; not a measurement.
{"reaction": "Ti(N(CH3)2)2Cl2 + Al(CH3)3 → Ti(N(CH3)2)2(CH3)Cl + Al(CH3)2Cl", "what": "Exchange of ligands in the gas: Cl on Ti changes places with CH3 on the Al of Al(CH3)3.", "about": "One reaction of two uncharged molecules in the gas. The first is a precursor for atomic layer or chemical vapour deposition, a fragment of one or the product of its earlier exchanges, and the other a co-reactant, etchant, by-product or radical that it may meet. Such reactions run where doses overlap, and are only analogues of those on a surface. The reaction was listed by rule, so the same pair may react faster in another way, and its molecules may never have been made. Each is taken as a monomer, though some, such as BH3 and many of Al's, dimerise. Formulas show which atoms are joined, and no multiple bonds.", "method": {"program": "PySCF 2.15.1, in Gaussian basis sets with density fitting. Elements beyond Kr have scalar-relativistic core potentials, and lighter ones no relativity.", "search": "The learned potential OrbMol-v2 searched each molecule's shapes, conformers and spins. It sought the path from random guesses with the bonds half made, and by drawing the free molecules together, and followed each saddle down on both sides. Isomers of one complex are taken to interconvert freely.", "structures": "The lowest few forms of each molecule and the lowest path's saddles were relaxed in ωB97X-D3(BJ), in def2-TZVP with def2-SVP on C and H. So were that path's intermediates, and the reactants' complex and the deepest one where the potential binds them by over 34 kJ/mol, in one whole spin. That functional also gave the harmonic vibrations (by finite differences), the dipoles, the Mayer bond orders and the Hirshfeld charges, whose free atoms are spherical, spin-restricted Hartree–Fock ones.", "energies": "Single points on those structures in def2-TZVPD, with no counterpoise correction. ωB97M-V is the main method, and each molecule has the spin that is lowest in it. Open shells are unrestricted, and so is a singlet saddle, pair's complex or molecule with a partly filled d shell, where ωB97X-D3(BJ) finds that lower. Those states were tested for stability only in that functional, from which the others start. The d⁰ molecules of Cr, Ru and Os were tested too, unless a doubt says otherwise, but are taken as open shells only where all four functionals prefer that by 8 kJ/mol or more, since exact exchange favours it. Other singlet molecules are restricted and untested. r²SCAN has no exact exchange, and usually puts barriers too low. Spin–orbit coupling is left out, but for the levels of free O, OH and halogen atoms, which are from separate first-order PBE0 runs in our DFT code.", "thermal_terms": "Ideal gases at 1 bar, of rigid rotors with unscaled harmonic vibrations, each in one conformer. The entropy of modes under about 100 cm⁻¹ is damped by Grimme's formula. All the methods share these terms.", "rates": "Transition-state theory from the free reactants over each saddle, with Eckart's tunnelling. That is in series with their meeting, as hard spheres 5 Å across, and with the products' parting, by detailed balance with such a meeting (or for a single product, with its falling apart at kT/h). They're forward rates, in the limit of high pressure, with any complex in a steady state. An error of 10 kJ/mol changes one eightfold at 300 °C. The shared entropies' error can be tenfold too, and isn't in the spread."}, "known_errors": ["Against measurements on small molecules, ωB97M-V missed three of our five marks. Its reaction enthalpies are off by 7 kJ/mol on average (8%) in 27 cases with no transition metal, which passed, and by 20 (24%) in 14 with one, which missed. Its 16 rates of abstraction are off threefold on average, which passed. Its 12 other rates are off twentyfold, and their changes between like cases by 106%, which missed. The worst are its only two of transition metals: Ti(NMe2)4 with NH3 is ten million times too slow, for no known reason, and Fe(CO)4 with H2, which changes spin, 20,000 times too fast. Its 20 activation energies are off by 7 kJ/mol (42%), which missed. In that order CCSD(T), which lacks that Ti case, is off by 6%, 16%, elevenfold, eightfold and 21%. Four more cases have no calculated rate. Nearly all the rates are of silanes and germanes, and none is of Mo, W, Ru, Rh or Ir, nor of an exchange between centres, a silylation, an addition to an oxo or a transfer of O.", "In 47 random cases with a rate, most of them small, a separate search from other random starts gave one over ten times higher in 1 (2%), by 300,000 times, and over ten times lower in 2.", "DFT refines only the potential's lowest saddle for a stage, unless that fails. "], "molecules": {"Ti(N(CH3)2)2Cl2": {"spin": "singlet", "reacting_bonds": ["Ti–Cl 2.23 Å, order 1.03"], "dipole_D": 4.69, "symmetry_number": 1}, "Al(CH3)3": {"spin": "singlet", "reacting_bonds": ["Al–C 1.96 Å, order 1.05"], "dipole_D": 0.01, "symmetry_number": 6}, "Ti(N(CH3)2)2(CH3)Cl": {"spin": "singlet", "reacting_bonds": ["Ti–C 2.08 Å, order 1.14"], "dipole_D": 3.64, "symmetry_number": 1}, "Al(CH3)2Cl": {"spin": "singlet", "reacting_bonds": ["Al–Cl 2.11 Å, order 1.14"], "charges_e": ["Al +0.58"], "dipole_D": 2.18, "symmetry_number": 2}}, "reaction_enthalpy_at_298_K_kJ_mol": {"ωB97M-V": 17.8, "PW6B95-D3(BJ)": 22.6, "PBE0-D3(BJ)": 23.5, "r²SCAN-D4": 26.4, "range": "8.6 kJ/mol, 38% of their mean size", "signs": "agree"}, "of_which_zero_point_kJ_mol": -0.2, "reaction_entropy_at_298_K_J_mol_K": 6.6, "ωB97M-V_reaction_free_energy_at_1_bar_kJ_mol": {"100 °C": 15.0, "200 °C": 13.8, "300 °C": 12.5, "400 °C": 11.1}, "paths": [{"whole_spin": "singlet", "tries": 232, "path": "The lowest found. A lower one may exist.", "stages": [{"saddle_between": "the reactants' complex and an intermediate with both the old and the new bonds, by descents in DFT", "imaginary_mode_cm-1": "67i", "enthalpy_over_the_free_reactants_at_298_K_kJ_mol": {"ωB97M-V": -22.6, "PW6B95-D3(BJ)": -29.8, "PBE0-D3(BJ)": -25.5, "r²SCAN-D4": -23.2, "range": "7.2 kJ/mol, 28% of their mean size", "signs": "agree"}, "of_which_zero_point_kJ_mol": 7.4, "entropy_at_298_K_J_mol_K": -208.4, "parting": ["Ti–Cl 2.52 Å, order 0.59", "Al–C 2.06 Å, order 0.68"], "forming": ["Ti–C 2.40 Å, order 0.51", "Al–Cl 2.25 Å, order 0.62"], "charge_on_the_first_reactants_atoms_e": 0.11, "structure_Å": "Ti 0.00 0.00 0.00; C 2.62 -0.08 -1.30; H 2.90 -0.86 -2.03; H 3.54 0.30 -0.82; H 2.15 0.74 -1.86; N 1.71 -0.61 -0.30; C 2.28 -1.70 0.48; H 3.14 -1.34 1.08; H 1.54 -2.12 1.17; H 2.64 -2.50 -0.18; C -1.04 -2.84 -0.22; H -1.69 -3.04 -1.09; H -0.01 -3.12 -0.50; H -1.37 -3.49 0.61; N -1.09 -1.45 0.14; C -2.39 -0.93 0.50; H -2.34 0.17 0.65; H -2.76 -1.35 1.45; H -3.13 -1.10 -0.30; Cl -0.62 0.47 -2.16; Cl 0.24 -0.02 2.51; Al -0.36 2.14 2.25; C -0.08 2.39 0.22; H 0.84 2.28 -0.37; H -0.93 2.46 -0.47; H 0.03 3.42 0.61; C -2.28 2.31 2.62; H -2.76 1.33 2.81; H -2.82 2.79 1.79; H -2.46 2.92 3.52; C 0.99 3.18 3.22; H 2.01 2.99 2.85; H 0.80 4.27 3.15; H 0.99 2.93 4.30"}, {"no_barrier": "On the potential the free products can fall together into an intermediate with both the old and the new bonds with no barrier. ωB97X-D3(BJ) single points at 21 places on that approach, from +5 to -77 kJ/mol over those molecules in their lowest spins, show none over 4 kJ/mol, though one between two of them wouldn't show, and that functional and basis tend to bind more than ωB97M-V does."}], "lowest_complexes_found": [{"what": "the products' complex", "enthalpy_over_the_free_reactants_at_298_K_kJ_mol": {"ωB97M-V": -102.5, "PW6B95-D3(BJ)": -100.1, "PBE0-D3(BJ)": -96.4, "r²SCAN-D4": -91.4, "range": "11.1 kJ/mol, 11% of their mean size", "signs": "agree"}, "entropy_at_298_K_J_mol_K": -212.4, "parting": ["Ti–Cl 2.56 Å, order 0.54", "Al–C 3.96 Å, order 0.00"], "forming": ["Ti–C 2.06 Å, order 1.26", "Al–Cl 2.26 Å, order 0.65"], "other_bonds_between_the_two": ["N–Al 1.95 Å, order 0.56"], "charge_on_the_first_reactants_atoms_e": 0.1}, {"what": "the reactants' complex", "enthalpy_over_the_free_reactants_at_298_K_kJ_mol": {"ωB97M-V": -71.2, "PW6B95-D3(BJ)": -77.6, "PBE0-D3(BJ)": -72.4, "r²SCAN-D4": -70.1, "range": "7.5 kJ/mol, 10% of their mean size", "signs": "agree"}, "entropy_at_298_K_J_mol_K": -221.9, "parting": ["Ti–Cl 2.24 Å, order 1.15", "Al–C 2.06 Å, order 0.71"], "forming": ["Ti–C 2.46 Å, order 0.52", "Al–Cl 4.47 Å, order 0.00"], "other_bonds_between_the_two": ["Ti–Al 2.86 Å, order 0.14", "N–Al 1.95 Å, order 0.52"], "charge_on_the_first_reactants_atoms_e": 0.11}, {"what": "an intermediate with both the old and the new bonds", "enthalpy_over_the_free_reactants_at_298_K_kJ_mol": {"ωB97M-V": -25.5, "PW6B95-D3(BJ)": -33.5, "PBE0-D3(BJ)": -28.3, "r²SCAN-D4": -27.0, "range": "8.0 kJ/mol, 28% of their mean size", "signs": "agree"}, "entropy_at_298_K_J_mol_K": -201.4, "parting": ["Ti–Cl 2.55 Å, order 0.53", "Al–C 2.10 Å, order 0.60"], "forming": ["Ti–C 2.31 Å, order 0.61", "Al–Cl 2.24 Å, order 0.65"], "charge_on_the_first_reactants_atoms_e": 0.07}]}], "rates": {"°C": [100, 200, 300, 400], "log10_rate_constant_cm3_per_molecule_and_s": {"ωB97M-V": [-14.1, -14.5, -14.7, -14.8], "PW6B95-D3(BJ)": [-13.1, -13.7, -14.1, -14.3], "PBE0-D3(BJ)": [-13.7, -14.2, -14.5, -14.6], "r²SCAN-D4": [-14.0, -14.4, -14.7, -14.8], "range": [1.0, 0.8, 0.6, 0.5]}, "ωB97M-V_log10_chance_per_collision": [-4.6, -5.0, -5.3, -5.4], "ωB97M-V_limited_at_300_°C_by": "a saddle", "ωB97M-V_tunnelling_factor_at_the_highest_saddle": [1.0, 1.0, 1.0, 1.0]}, "doubts": ["Some of these results are doubtful; see the notes after them."], "notes_on_the_results": {"doubts": ["Its highest saddle lies below the free reactants in electronic energy, where transition-state theory overstates the rate. No barrier was sought on the way into the complex before it."]}, "run_times": ["search over shapes, conformers and spins, with the learned potential OrbMol-v2, 4 runs (10 to 24 atoms): 26 to 85 s each on 4 vCPUs (AMD EPYC).", "ωB97X-D3(BJ) relaxations and vibrations, and single points in four functionals, in PySCF, 2 runs (21 to 24 atoms): 2,435 to 2,539 s each on 8 vCPUs (AMD EPYC).", "ωB97X-D3(BJ) relaxations and vibrations, and single points in four functionals, in PySCF, 2 runs (10 to 13 atoms): 141 to 320 s each on 4 vCPUs (AMD EPYC).", "search for a reaction's path, with the learned potential OrbMol-v2, 2 runs (34 atoms): 2,728 to 3,060 s each on 16 vCPUs (AMD EPYC).", "ωB97X-D3(BJ) saddle search and vibrations, and single points in four functionals, in PySCF (34 atoms): 35,417 s on 16 vCPUs (AMD EPYC).", "ωB97X-D3(BJ) single points along a path, in PySCF (34 atoms): 1,259 s on 16 vCPUs (AMD EPYC).", "ωB97X-D3(BJ) relaxation of a complex, its vibrations, and single points in four functionals, in PySCF, 3 runs (34 atoms): 6,918 to 8,879 s each on 16 vCPUs (AMD EPYC, Intel Xeon)."]}